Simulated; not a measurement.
{"material": "C2/m TaSb₂(001) on P6₃mc ZnO(11-20)", "family": "metals on semiconductors and insulators", "design": {"substrate": "ZnO", "film": "TaSb2", "fit": 1}, "method": "One abrupt interface between two stoichiometric slabs in vacuum, at 0 K, with the film strained to the substrate. Indices are on the axes of each space group's standard setting. Each crystal was relaxed beforehand in r²SCAN+rVV10 in VASP. The learned potential PET-MAD ranked its faces and endings, and with D3 chose the arrangement, and but for magnetic metals and some other magnets set the film's thinning and inner displacements and each slab's far face, which DFT holds as they are. r²SCAN+rVV10 in our DFT code (PAW, 480 eV, dipole correction) relaxed up to 6 Å on each side of the interface, and the same atoms of each slab alone, for up to three pairs of endings. The values are those of the pair with the highest work of separation less the cost of its two cuts, which is the potential's less what the bare slabs gain in DFT. Band edges are those of the unstrained bulk crystals in HSE06, plus any spin–orbit shift from r²SCAN in VASP, lined up by the atoms' potentials in each slab's middle, and followed to the interface along any field there.", "check_against_measurements": {"summary": "The barriers were compared with published measurements on 249 pairs, whatever face was measured and with a pair's two barriers related by its measured gap, and were 0.45 eV off for electrons and 0.53 for holes (root mean square), with the largest misses on wide gaps. Their differences between two substrates under one metal beat predicting none, though for electrons only narrowly without the gaps of over 5 eV, but those between two metals on one substrate didn't: they were 0.44 eV off against 0.38, though 70% of those measured at 0.2 eV or more had the right sign. The works were compared with those of 62 pairs, mostly from liquid drops on ceramics or glass and then raised by 28% (the median by which the solid metals' calculated surface energies exceed their liquids' measured surface tensions), and were 0.76 J/m² too high on average, most of all on nitrides, SiC and diamond, and their differences were worse than predicting none (1.04 against 0.54 J/m²). The dipole is unchecked. Where two metals' barriers were calculated to differ by 0.65 eV or more, the measured difference was typically a third of that, so a ranking of metals is the calculation's, and may not hold in real contacts. The 25 electron barriers that were calculated at 0.6 eV or less, with 1.5 eV or more for holes, were 0.5 eV too low on average. About a fifth of the library was added after this comparison: most of its magnets, ordered alloys and semimetals, every crystal of over 24 atoms, and those with Pr, Nd or a noble gas. Eleven electron barriers with those metals, seven of them Cr's, were then 0.77 eV off, or 0.43 without Cr on BN, which was 2.2 eV too low. Three more were stopped unfinished.", "properties": {"electron barrier": {"bar": "missed, with an error in a change of substrate of 0.63 eV, against a bar of 0.40 and 1.31 for predicting no change", "least_change_taken_as_resolved": "0.65 eV"}, "hole barrier": {"bar": "missed, with an error in a change of substrate of 0.80 eV, against a bar of 0.40 and 1.71 for predicting no change", "least_change_taken_as_resolved": "0.8 eV"}}, "failed": {"a barrier's change between two metals on one substrate": "an error of 0.44 eV, against a bar of 0.40 and 0.38 for predicting no change", "work of separation": "an error in a change of 1.04 J/m², against a bar of 0.45 and 0.54 for predicting no change"}}, "known_limit": "Against measurements of liquid metals on crystals with a gap, this method's works of separation did worse than predicting no change. They are those of ideal, clean faces, and can be many times the measured ones, above all on diamond, SiC and nitrides.", "warnings": ["Nothing tests how far the two crystals would react in time, or whether this interface could be grown. Other faces, endings or oxygen contents can give very different values."], "caution": "Some of these results are doubtful; see the notes after them.", "substrate": {"formula": "ZnO", "space_group": "P6_3mc", "lattice_lengths_A": [3.232, 3.232, 5.202], "face": "(11-20)", "cells_in_the_ending": 1, "outer_planes_before_relaxing": "Zn₂O₂, Zn₂O₂ at 1.6 Å", "on_the_relaxed_bare_face": "each element's outermost atom lies at a depth of 0.0 Å for O and 0.2 Å for Zn", "hse06_gap_eV": 2.52, "r2scan_rvv10_gap_without_spin_orbit_coupling_eV": 1.19, "spin_orbit_coupling_included": true, "bare_ionisation_energy_eV": 7.14, "bare_electron_affinity_eV": 4.62}, "film": {"formula": "TaSb2", "space_group": "C2/m", "lattice_lengths_A": [10.245, 3.672, 8.328], "face": "(001)", "cells_in_the_ending": 1, "outer_planes_before_relaxing": "Ta, Sb at 0.6 Å, Sb at 2.2 Å, Ta at 2.7 Å", "on_the_relaxed_bare_face": "each element's outermost atom lies at a depth of 0.0 Å for Sb and 0.1 Å for Ta", "note": "The lattice lengths are the unstrained crystal's, and the bare levels the strained film's.", "bare_work_function_eV": 3.74}, "fit": "3 cells of TaSb₂(001) on 2 of ZnO(11-20), with [1-30] along [1-101], in 58.2 Å² and 148 atoms; the film is strained by +1.6% and +1.6% in the plane and −1.2% along its normal", "values": {"electron_barrier_eV": -0.03, "hole_barrier_eV": 2.55, "work_of_separation_J_per_m2": 2.05, "shortest_distance_across_A": 1.98, "interface_dipole_eV": -0.85}, "standard_errors": {"electron_barrier_eV": 0.2, "hole_barrier_eV": 0.2, "interface_dipole_eV": 0.2}, "definitions": {"electron_barrier_eV": "The substrate's conduction edge less the Fermi level.", "hole_barrier_eV": "The Fermi level less the substrate's valence edge.", "work_of_separation_J_per_m2": "The energy to part the interface into two relaxed slabs, with the film still strained.", "shortest_distance_across_A": "The shortest distance between an atom of the substrate and one of the film.", "interface_dipole_eV": "How far joining raises the film's levels against the substrate's, from where a common vacuum level puts them.", "standard_errors": "Rough allowances for tied endings, a field in a slab, charge in r²SCAN's bands or a semimetal's gap on the k-mesh. They aren't statistical, and leave out the method's own error."}, "search": ["the learned potential PET-MAD, with D3's dispersion, relaxed 48 placings of 3 pairs of endings, and has a work of separation of 2.08 J/m² for this one", "ZnO ends, before relaxing and in one cell of its face, in Zn₂O₂, Zn₂O₂ at 1.6 Å", "TaSb₂ ends, before relaxing and in one cell of its face, in Ta, Sb at 0.6 Å, Sb at 2.2 Å, Ta at 2.7 Å"], "other_endings": ["in the same DFT with TaSb₂ ending in Sb, Ta at 2.0 Å, Sb at 2.5 Å, which ranks 1.17 J/m² behind: electron barrier 0.44 eV, hole barrier 2.08 eV, dipole −0.40 eV and work of separation 0.70 J/m², with a bare work function of 4.67 eV for TaSb₂ and Sb–O nearest across (its joined cell's furthest atom, of Sb, moved 1.43 Å; less sure, for charge in r²SCAN's own bands, a rearranged joined cell and a rearranged bare slab)", "in the same DFT with TaSb₂ ending in Sb, Sb at 0.5 Å, Ta at 2.5 Å, which ranks 1.44 J/m² behind: electron barrier 0.19 eV, hole barrier 2.33 eV, dipole −0.17 eV and work of separation 0.60 J/m², with a bare work function of 4.64 eV for TaSb₂ and Sb–O nearest across (its joined cell's furthest atom, of Sb, moved 0.65 Å; less sure, for charge in r²SCAN's own bands)"], "bonding": "shortest distance across 1.98 Å (Ta–O, the film's atom first); contacts within 1.17 times their covalent radii and 0.7 Å of both atoms' shortest: Ta–O 8.6 per nm² at 1.98–2.25 Å, Ta–Zn 6.9 per nm² at 2.58–2.87 Å, Sb–Zn 6.9 per nm² at 2.80–2.96 Å", "structure": {"cell_A": [[5.202, 5.598, 0.0], [-5.202, 5.598, 0.0], [0.0, 0.0, 50.4]], "symbols": "Zn Zn O O Zn Zn O O Zn Zn O O Zn Zn O O Zn Zn O O Zn Zn O O Zn Zn O O Zn Zn O O Zn Zn O O Zn Zn O O Zn Zn O O Zn Zn O O Zn Zn O O Zn Zn O O Zn Zn O O Zn Zn O O Zn Zn O O Zn Zn O O Zn Zn O O Zn Zn O O Zn Zn O O Zn Zn O O Zn Zn O O Zn Zn O O Zn Zn O O Zn Zn O O Zn Zn O O Zn Zn O O Sb Sb Ta Sb Sb Ta Sb Sb Ta Sb Sb Ta Sb Sb Ta Sb Sb Ta Sb Sb Ta Sb Sb Ta Sb Sb Ta Sb Sb Ta Sb Sb Ta Sb Sb Ta", "substrate_atoms": 112, "positions_from_the_learned_potential_A": [[-0.14, 0.71, 7.89], [2.47, 4.9, 7.89], [-1.96, 6.58, 7.64], [0.64, 4.63, 7.64], [-0.0, 3.69, 9.21], [-2.6, 7.51, 9.21], [3.23, 3.76, 9.26], [0.63, 1.84, 9.26], [-0.01, 0.92, 10.89], [2.59, 4.68, 10.9], [-1.98, 6.55, 10.86], [0.62, 4.65, 10.86], [0.0, 3.73, 12.48], [-2.6, 7.46, 12.48], [3.23, 3.73, 12.48], [0.63, 1.87, 12.48], [0.0, 0.93, 14.1], [2.6, 4.66, 14.1], [-1.97, 6.53, 14.1], [0.63, 4.66, 14.1], [0.0, 3.73, 15.72], [-2.6, 7.46, 15.72], [3.23, 3.73, 15.72], [0.63, 1.87, 15.72], [0.0, 0.93, 17.33], [2.6, 4.66, 17.33], [-1.97, 6.53, 17.33], [0.63, 4.66, 17.33], [0.0, 3.73, 18.95], [-2.6, 7.46, 18.95], [3.23, 3.73, 18.95], [0.63, 1.87, 18.95], [0.0, 0.93, 20.56], [2.6, 4.66, 20.56], [-1.97, 6.53, 20.56], [0.63, 4.66, 20.56], [0.0, 3.73, 22.18], [-2.6, 7.46, 22.18], [3.23, 3.73, 22.18], [0.63, 1.87, 22.18], [-0.01, 0.96, 23.78], [2.6, 4.64, 23.78], [-1.99, 6.54, 23.82], [0.63, 4.65, 23.82], [-0.0, 3.73, 25.43], [-2.68, 7.43, 25.4], [3.22, 3.67, 25.44], [0.56, 1.86, 25.49], [-0.11, 0.9, 27.05], [2.66, 4.65, 26.99], [-2.17, 6.46, 27.06], [0.69, 4.79, 26.97], [0.4, 4.69, 28.86], [-2.95, 6.97, 28.79], [3.63, 4.62, 28.79], [0.13, 1.33, 29.05], [-0.14, 6.31, 7.89], [-2.74, 4.9, 7.89], [3.24, 6.58, 7.64], [0.64, 10.23, 7.64], [-0.0, 9.29, 9.21], [2.6, 7.51, 9.21], [-1.97, 3.76, 9.26], [0.63, 7.44, 9.26], [-0.01, 6.51, 10.89], [-2.61, 4.68, 10.9], [3.22, 6.55, 10.86], [0.62, 10.25, 10.86], [0.0, 9.33, 12.48], [2.6, 7.46, 12.48], [-1.97, 3.73, 12.48], [0.63, 7.46, 12.48], [0.0, 6.53, 14.1], [-2.6, 4.66, 14.1], [3.23, 6.53, 14.1], [0.63, 10.26, 14.1], [0.0, 9.33, 15.72], [2.6, 7.46, 15.72], [-1.97, 3.73, 15.72], [0.63, 7.46, 15.72], [0.0, 6.53, 17.33], [-2.6, 4.66, 17.33], [3.23, 6.53, 17.33], [0.63, 10.26, 17.33], [0.0, 9.33, 18.95], [2.6, 7.46, 18.95], [-1.97, 3.73, 18.95], [0.63, 7.46, 18.95], [0.0, 6.53, 20.56], [-2.6, 4.66, 20.56], [3.23, 6.53, 20.56], [0.63, 10.26, 20.56], [0.0, 9.33, 22.18], [2.6, 7.46, 22.18], [-1.97, 3.73, 22.18], [0.63, 7.46, 22.18], [-0.02, 6.5, 23.74], [-2.6, 4.67, 23.77], [3.23, 6.5, 23.78], [0.63, 10.29, 23.78], [-0.01, 9.35, 25.35], [2.55, 7.49, 25.29], [-1.96, 3.73, 25.38], [0.58, 7.49, 25.36], [-0.22, 6.57, 26.84], [-2.5, 4.51, 27.07], [3.13, 6.53, 26.89], [0.71, 10.27, 26.94], [0.32, 9.34, 28.56], [2.32, 7.27, 28.44], [-1.81, 3.29, 28.49], [0.25, 7.44, 28.6], [-2.07, 4.97, 42.76], [0.97, 8.7, 42.13], [-3.26, 4.96, 40.11], [4.18, 4.98, 39.62], [1.24, 8.68, 37.99], [-1.72, 4.99, 37.44], [4.39, 5.0, 35.48], [-3.25, 4.95, 34.98], [-2.34, 3.11, 33.0], [-0.12, 8.76, 32.33], [-2.99, 4.96, 30.84], [4.49, 5.44, 30.26], [3.13, 6.83, 42.76], [0.97, 4.97, 42.13], [1.94, 6.83, 40.11], [-1.03, 6.85, 39.62], [1.24, 4.95, 37.99], [3.48, 6.86, 37.44], [-0.81, 6.87, 35.48], [1.95, 6.82, 34.98], [2.9, 4.94, 32.96], [-0.13, 4.9, 32.5], [2.08, 6.78, 31.06], [-0.75, 6.74, 30.4], [-2.07, 8.7, 42.76], [0.97, 1.24, 42.13], [1.94, 3.1, 40.11], [-1.03, 3.11, 39.62], [-3.96, 6.82, 37.99], [-1.72, 8.73, 37.44], [-0.81, 3.14, 35.48], [1.95, 3.09, 34.98], [-2.35, 6.83, 33.04], [-0.11, 1.31, 32.64], [2.12, 3.04, 30.94], [-0.86, 2.9, 30.25]], "relaxed_positions_A": [[-0.14, 0.71, 7.89], [2.47, 4.9, 7.89], [-1.96, 6.58, 7.64], [0.64, 4.63, 7.64], [-0.0, 3.69, 9.21], [-2.6, 7.51, 9.21], [3.23, 3.76, 9.26], [0.63, 1.84, 9.26], [-0.01, 0.92, 10.89], [2.59, 4.68, 10.9], [-1.98, 6.55, 10.86], [0.62, 4.65, 10.86], [0.0, 3.73, 12.48], [-2.6, 7.46, 12.48], [3.23, 3.73, 12.48], [0.63, 1.87, 12.48], [0.0, 0.93, 14.1], [2.6, 4.66, 14.1], [-1.97, 6.53, 14.1], [0.63, 4.66, 14.1], [0.0, 3.73, 15.72], [-2.6, 7.46, 15.72], [3.23, 3.73, 15.72], [0.63, 1.87, 15.72], [0.0, 0.93, 17.33], [2.6, 4.66, 17.33], [-1.97, 6.53, 17.33], [0.63, 4.66, 17.33], [0.0, 3.73, 18.95], [-2.6, 7.46, 18.95], [3.23, 3.73, 18.95], [0.63, 1.87, 18.95], [0.0, 0.93, 20.56], [2.6, 4.66, 20.56], [-1.97, 6.53, 20.56], [0.63, 4.66, 20.56], [0.0, 3.73, 22.18], [-2.6, 7.46, 22.18], [3.23, 3.73, 22.18], [0.63, 1.87, 22.18], [0.01, 0.94, 23.81], [2.6, 4.63, 23.81], [-1.98, 6.53, 23.79], [0.63, 4.62, 23.83], [0.01, 3.69, 25.49], [-2.63, 7.41, 25.43], [3.25, 3.66, 25.43], [0.62, 1.82, 25.48], [-0.01, 0.85, 27.08], [2.68, 4.73, 26.91], [-2.15, 6.42, 27.07], [0.71, 4.72, 27.0], [0.81, 4.81, 29.02], [-2.92, 6.97, 28.85], [2.93, 5.23, 28.88], [0.1, 1.36, 29.08], [-0.14, 6.31, 7.89], [-2.74, 4.9, 7.89], [3.24, 6.58, 7.64], [0.64, 10.23, 7.64], [-0.0, 9.29, 9.21], [2.6, 7.51, 9.21], [-1.97, 3.76, 9.26], [0.63, 7.44, 9.26], [-0.01, 6.51, 10.89], [-2.61, 4.68, 10.9], [3.22, 6.55, 10.86], [0.62, 10.25, 10.86], [0.0, 9.33, 12.48], [2.6, 7.46, 12.48], [-1.97, 3.73, 12.48], [0.63, 7.46, 12.48], [0.0, 6.53, 14.1], [-2.6, 4.66, 14.1], [3.23, 6.53, 14.1], [0.63, 10.26, 14.1], [0.0, 9.33, 15.72], [2.6, 7.46, 15.72], [-1.97, 3.73, 15.72], [0.63, 7.46, 15.72], [0.0, 6.53, 17.33], [-2.6, 4.66, 17.33], [3.23, 6.53, 17.33], [0.63, 10.26, 17.33], [0.0, 9.33, 18.95], [2.6, 7.46, 18.95], [-1.97, 3.73, 18.95], [0.63, 7.46, 18.95], [0.0, 6.53, 20.56], [-2.6, 4.66, 20.56], [3.23, 6.53, 20.56], [0.63, 10.26, 20.56], [0.0, 9.33, 22.18], [2.6, 7.46, 22.18], [-1.97, 3.73, 22.18], [0.63, 7.46, 22.18], [-0.01, 6.48, 23.75], [-2.6, 4.68, 23.79], [3.24, 6.48, 23.72], [0.63, 10.27, 23.8], [0.03, 9.33, 25.41], [2.55, 7.53, 25.22], [-1.96, 3.76, 25.4], [0.59, 7.45, 25.35], [-0.2, 6.47, 26.84], [-2.53, 4.48, 27.14], [3.29, 6.57, 26.69], [0.67, 10.15, 27.08], [0.24, 9.21, 28.78], [2.49, 7.18, 28.36], [-1.89, 3.32, 28.62], [0.47, 7.27, 28.51], [-1.88, 5.14, 42.83], [1.16, 8.88, 42.2], [-3.07, 5.14, 40.18], [4.37, 5.15, 39.69], [1.43, 8.86, 38.06], [-1.53, 5.17, 37.51], [4.58, 5.18, 35.55], [-3.06, 5.13, 35.05], [-2.15, 3.29, 33.08], [-0.01, 8.92, 32.48], [-2.91, 5.16, 30.98], [4.4, 5.44, 30.28], [3.32, 7.01, 42.83], [1.16, 5.14, 42.2], [2.14, 7.0, 40.18], [-0.83, 7.02, 39.69], [1.43, 5.12, 38.06], [3.67, 7.03, 37.51], [-0.62, 7.04, 35.55], [2.15, 6.99, 35.05], [3.04, 5.14, 33.07], [0.01, 5.1, 32.48], [2.19, 7.04, 31.21], [-0.64, 7.01, 30.4], [-1.88, 8.87, 42.83], [1.16, 1.41, 42.2], [2.14, 3.27, 40.18], [-0.83, 3.29, 39.69], [-3.77, 6.99, 38.06], [-1.53, 8.9, 37.51], [-0.62, 3.31, 35.55], [2.15, 3.26, 35.05], [-2.16, 6.99, 33.09], [0.05, 1.43, 32.57], [2.3, 3.2, 31.01], [-0.75, 3.1, 30.23]], "largest_force_eV_per_A": 0.046}, "notes_on_the_results": {"warnings": ["The Fermi level has reached r²SCAN's own conduction band, whose carriers hold it back, so the barriers are less sure. The edges are read just behind the relaxed atoms.", "A negative barrier's size isn't reliable, since the edges were corrected after the charge had settled, and the k-mesh misses the band's extremum. It means that there is little or no barrier, and that the other is about the gap.", "TaSb₂ has few states at its Fermi level, which its faces, strain or doping can therefore move, and it's calculated without spin–orbit coupling.", "The joined cell has rearranged, moving an atom of O in ZnO by 1.5 Å, and another search could end elsewhere."]}, "run_times": ["structure search with the learned potential PET-MAD and D3 (148 atoms): 441 s on 16 vCPUs (AMD EPYC).", "r²SCAN+rVV10 potentials and edges of a bulk crystal in our DFT code (4 atoms): 4 s on 16 vCPUs (AMD EPYC).", "HSE06 band edges of a bulk crystal in our DFT code (4 atoms): 13 s on 16 vCPUs (Intel Xeon).", "r²SCAN+rVV10 relaxation of a slab in our DFT code, 7 runs (36 to 148 atoms): 32 to 631 s each on 16 vCPUs (AMD EPYC, Intel Xeon).", "r²SCAN+rVV10 single point of a slab in our DFT code, 3 runs (148 atoms): 222 to 271 s each on 60 vCPUs (AMD EPYC, Intel Xeon).", "r²SCAN+rVV10 single point of a slab in our DFT code, 4 runs (36 to 112 atoms): 37 to 204 s each on 16 vCPUs (AMD EPYC)."]}